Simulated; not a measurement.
{"title": "Diffusion of W through Ta₄N₅, as an interstitial", "series": ["Guests in Ta₄N₅, between the sites", "W in conducting nitrides, between the sites"], "method": "Plane-wave PAW DFT in our DFT code, in a neutral periodic cell of the ideal crystal, of fixed size, at 0 K, with no zero-point energy or spin–orbit coupling. The learned potentials PET-MAD-S 1.6 and PET-OMat-S 1.0 proposed starting structures, and give none of the values. r²SCAN relaxed them with quicker settings: a 2×2×2 k-mesh, a smearing of 0.2 eV, coarser grids, larger cores for a host's late metals, and plane waves that fade out around 390 eV. r²SCAN's energies are single points at those structures, on a 5×5×5 mesh (interpolated from a coarser one) with that cutoff at 510 eV and a search for lower electronic and magnetic states, and are extrapolated from a smearing of 0.1 eV to none. PBEsol, RPBE and optB86b-vdW gave single points on the coarse mesh, with spin only where r²SCAN has moments and with those structures stretched to each one's own lattice, and take r²SCAN's correction for the mesh. Tantalum has 13 valence electrons. ", "search": "As the barrier was high, each potential led a search of its own. In the one that is kept, the potential found 33 forms and tried 197 paths between them. Over both, r²SCAN made 48 relaxations, screened the saddles that could matter by single points, and made 22 climbing-image elastic bands, from bent starts. No saddle's vibrations were calculated. The search lets the guest push out a host atom that stays near, but adds no other defect to the ideal crystal. This is diffusion through the perfect lattice, while in a real film grain boundaries are often much faster.", "definitions": "The migration barrier is the highest saddle of the lowest path found on which the guest can travel without end, over the defect's lowest form. The highest saddle over the guest's own element is the solution energy plus the barrier. The guest comes from body-centred cubic W. A relaxation volume is by how much the defect would swell the crystal at a fixed shape (which the bulk modulus also assumes), and directions are on the conventional cell's three axes.", "known_errors": "Interstitials' barriers in compounds haven't been checked against measurements. In tests, a final mesh 1.6 times as dense moved 9 barriers by 0.01 eV on average (0.4% of their size, and 0.03 eV at most), and 21 vacancies' formation energies by 0.03 eV on average (1.4% of their size, and 0.13 eV at most). Cells of twice the size moved 14 barriers by 0.09 eV on average (3.0% of their size, and 0.39 eV at most), and 12 vacancies' formation energies by 0.07 eV on average (2.3% of their size, and 0.29 eV at most). VASP in our DFT code's place moved 7 barriers by 0.01 eV on average (0.3% of their size, and 0.02 eV at most), and 4 vacancies' formation energies by 0.01 eV on average (0.3% of their size, and 0.02 eV at most). The search can miss a lower path or form. Of 53 routes that a test searched again, twice as hard and with other potentials, 4 ended with a saddle or a resting form over 0.1 eV lower, and 2 with one that much higher, by up to 23% of the barrier. ", "host": {"name": "Ta₄N₅", "structure": "rock salt with ordered vacancies on a fifth of the metal sites", "space_group": "I4/m (87)", "r²SCAN lattice constants, Å": [6.864, 6.864, 4.267], "r²SCAN bulk modulus, GPa": 311, "supercell": "135 sites, at least 12.6 Å from their images", "formation energy, eV per atom": {"r²SCAN": -1.26, "PBEsol": -1.26, "RPBE": -0.89, "optB86b-vdW": -1.26}, "r²SCAN mean Bader charges, e": {"Ta": 2.19, "N": -1.75}, "r²SCAN chemical potentials, in eV from the pure elements'": {"Ta-rich": {"Ta": 0.0, "N": -2.27}, "N-rich (where Ta vacancies cost nothing)": {"Ta": -1.96, "N": -0.7}}}, "values": {"migration barrier, eV": {"r²SCAN": 4.72, "PBEsol": 5.27, "RPBE": 4.6, "optB86b-vdW": 5.02}, "solution energy, eV": {"r²SCAN": 2.94, "PBEsol": 2.33, "RPBE": 2.99, "optB86b-vdW": 2.44}, "highest saddle over the guest's own element, eV": {"r²SCAN": 7.66, "PBEsol": 7.6, "RPBE": 7.59, "optB86b-vdW": 7.47}, "directions": "That barrier is for travel along [0 0 1] or any equivalent.", "migration barrier in all three dimensions (an upper bound), eV": {"r²SCAN": 4.74, "PBEsol": 5.27, "RPBE": 4.63, "optB86b-vdW": 5.02}, "agreement": "r²SCAN, PBEsol, RPBE and optB86b-vdW put the migration barrier from 4.60 to 5.27 eV, a spread of 14% of r²SCAN's value."}, "rates": {"about": "Each is log₁₀ of a rate in s⁻¹, as ν exp(−E/kT) with that functional's energy. ν is 3.7 THz, the frequency in a sine-shaped well of the limiting hop's r²SCAN height, length and mass. That leaves out the entropy and the number of equivalent hops, which can add two or more decades, and an error of 0.1 eV is 0.75 decades at 400 °C.", "one interstitial's passages over the highest saddle": {"100 °C": {"r²SCAN": -51.2, "PBEsol": -58.6, "RPBE": -49.6, "optB86b-vdW": -55.3}, "400 °C": {"r²SCAN": -22.8, "PBEsol": -26.9, "RPBE": -21.9, "optB86b-vdW": -25.0}, "800 °C": {"r²SCAN": -9.6, "PBEsol": -12.2, "RPBE": -9.1, "optB86b-vdW": -11.0}}}, "the lowest form, in r²SCAN": {"form": "The guest lies off the sites, 1.9 Å from the nearest.", "guest's nearest atoms' distances, Å": {"N": [2.17, 2.17, 2.17, 2.17, 2.23, 2.27]}, "guest's Bader charge, e": 1.44, "guest's Bader volume, Å³": 11.9, "guest's moment, μB": 0.26, "relaxation volume, Å³": 6.3, "atoms around the guest (x y z from it, Å)": "N -0.61 -2.07 0.24; N 2.07 -0.61 0.23; N -2.07 0.61 0.24; N 0.61 2.07 0.23; N 0.00 0.00 -2.23; N 0.00 0.00 2.27; Ta 0.75 1.93 -1.96; Ta 1.93 -0.75 -1.96; Ta -1.93 0.75 -1.96; Ta -0.75 -1.93 -1.96; Ta 1.56 -2.80 0.24; Ta 2.80 1.56 0.24; Ta -2.80 -1.56 0.24; Ta -1.56 2.80 0.24; Ta 1.98 -0.76 2.45; Ta 0.76 1.98 2.45; Ta -0.76 -1.98 2.45; Ta -1.98 0.76 2.45"}, "the highest saddle, in r²SCAN": {"on a hop in which": "an atom of Ta moves 2.98 Å", "that atom's nearest atoms' distances, Å": {"N": [1.94, 1.97, 2.07, 2.12]}, "guest's nearest atoms' distances, Å": {"N": [2.11, 2.15, 2.16, 2.21, 2.21, 2.23], "Ta": [2.72]}, "guest's Bader charge, e": 1.44, "guest's Bader volume, Å³": 11.8, "guest's moment, μB": 0.0, "relaxation volume, Å³": 16.0, "atoms around the guest (x y z from it, Å)": "N -0.15 -0.27 -2.08; N 0.76 2.00 -0.24; N -2.09 0.49 -0.28; N 2.09 -0.70 -0.23; N -0.49 -2.15 -0.21; N 0.12 -0.08 2.23; Ta -1.82 0.66 1.91; Ta 0.85 1.85 1.91; Ta -0.66 -2.01 1.97; Ta 2.03 -0.82 1.90; Ta -1.33 2.61 -0.32; Ta -2.69 -1.65 -0.29; Ta 2.89 1.46 -0.35; Ta -2.01 0.79 -2.46; Ta 1.66 -2.90 -0.24; Ta -0.78 -2.24 -2.42; Ta 2.35 -1.10 -2.28; N -1.20 2.70 1.84"}, "path": {"about": "Energies here are r²SCAN's with the quicker settings, over form A, which is the lowest with the final ones. These hops can be repeated without end, and each round advances the guest by 4.27 Å along [0 0 1] on average.", "forms": {"A": {"energy, eV": 0.0, "form": "The guest lies off the sites, 1.9 Å from the nearest."}, "B": {"energy, eV": -0.03, "form": "The guest is on a site of Ta, 0.09 Å from its centre. An atom of Ta (2.8 Å from the guest) lies off the sites, 2.15 Å from an atom of N."}, "C": {"energy, eV": 1.13, "form": "The guest is on a site of Ta, 0.12 Å from its centre. Empty or shared site: Ta (2.9 Å from the guest). An atom of Ta (2.8 Å from the guest) lies off the sites, 2.01 Å from an atom of N. An atom of Ta (2.8 Å from the guest) lies off the sites, 2.01 Å from an atom of N."}, "D": {"energy, eV": 1.04, "form": "The guest lies off the sites, 2.03 Å from the nearest. Empty or shared site: Ta (2.9 Å from the guest). An atom of Ta (4.5 Å from the guest) lies off the sites, 2.13 Å from an atom of N."}}, "hops": [{"from": "B", "to": "C", "in which": "an atom of Ta moves 2.8 Å", "top, eV": 4.47}, {"from": "C", "to": "B", "in which": "an atom of Ta moves 2.8 Å", "top, eV": 4.47}, {"from": "B", "to": "D", "in which": "the guest moves 2.9 Å", "top, eV": 4.44}, {"from": "D", "to": "A", "in which": "an atom of Ta moves 2.98 Å", "top, eV": 4.63}, {"from": "A", "to": "A", "in which": "the guest moves 0.46 Å, an atom of N moves 0.42 Å and an atom of N moves 0.42 Å", "top, eV": 0.14}, {"from": "A", "to": "D", "in which": "an atom of Ta moves 2.98 Å", "top, eV": 4.63}, {"from": "D", "to": "B", "in which": "the guest moves 2.9 Å", "top, eV": 4.44}]}, "run_times": ["r²SCAN relaxation of the perfect supercell, in our DFT code (135 atoms): 188 s on 16 vCPUs (AMD EPYC).", "r²SCAN single points at the full cutoff, on the fine mesh with a search for lower electronic states, and on the coarse mesh, in our DFT code, 7 runs (135 to 136 atoms): 647 to 1,540 s each on 16 vCPUs (AMD EPYC, AMD EPYC 9755, Intel Xeon).", "single points in PBEsol, RPBE, optB86b-vdW, in our DFT code, 2 runs (135 to 136 atoms): 196 to 2,674 s each on 8 vCPUs (AMD EPYC, AMD EPYC 9755).", "relaxations of a reference crystal or molecule in each functional, in our DFT code, 8 runs (1 to 9 atoms): 5 to 170 s each on 8 vCPUs (AMD EPYC).", "a search for forms and paths with the learned potential PET-MAD-S 1.6, which only proposes structures (136 atoms): 3,349 s on 8 vCPUs (AMD EPYC).", "a stretch of the search for the lowest path, which is many r²SCAN relaxations and elastic bands, in our DFT code, 24 runs (136 atoms): 3 to 9,636 s each on 16 vCPUs (AMD EPYC, Intel Xeon).", "a search for forms and paths with the learned potential PET-OMat-S 1.0, which only proposes structures (136 atoms): 3,902 s on 8 vCPUs (AMD EPYC).", "single points in HSE06, in our DFT code (136 atoms): 110 s on one H100."]}